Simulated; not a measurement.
{"property": "nucleation of a metal on a surface: a small cluster, flat against heaped", "metal": "Ru", "atoms": 6, "substrate": "bare TiC(100)", "series": ["Ru clusters on bare TiC(100), by the number of atoms", "Clusters of 6 atoms on bare TiC(100), by the metal", "Clusters of 6 Ru atoms, by the substrate"], "slab": "The slab was cut from the bulk crystal, with 4 atomic layers. The lowest 2 are held at the bulk's places. Its cell has 104 atoms. ", "method": "Plane-wave PAW DFT, with a dipole correction, a 3×3 k-mesh and 0.15 eV of Gaussian smearing, from which the energies are extrapolated to none. r²SCAN+rVV10 (cutoff 450 eV) chose the structures. RPBE (420 eV) and PBEsol (420 eV) relaxed those again wherever they give a value, with no wider search. All are on r²SCAN+rVV10's lattice. In the DFT code each final energy had a search for lower electronic states with collinear spins, which doesn't try every magnetic order. There is no spin–orbit, zero-point or thermal term, and no vibrations were calculated. The free atom is in each method's lowest state, which needn't be the real atom's.", "search": "The learned potentials PET-MAD-S v1.6.0 and PET-OMat-S v1.0.0 (with D3) and a third one relaxed 530 random, grown and altered starts, and any that split or came within 4.3 Å of its periodic image was dropped. r²SCAN+rVV10 at 450 eV on a 2×2 k-mesh shifted off Γ began to relax 23 of their low structures, and went on with 3, of which 2 had the full settings. A potential also chose some of the relaxations' steps, but every structure here ends on DFT's own forces (at most 0.06 eV/Å, or 0.08 in the other relaxed methods).", "definitions": "A cluster is heaped if an atom sits on top of others, or stands over 1.2 Å above one and clearly further from the slab, so an upright one counts. Any other is called flat, and can be tilted, puckered or even three-dimensional. Either may be a saddle. One under which a bond of the slab has parted counts apart, as reacted. Reactions, alloying and defects weren't searched for. But for their difference, the energies are of the lower of flat and heaped, and a positive binding is a gain.", "known_errors": "This method missed our own marks against measurements. In r²SCAN+rVV10, dimers' binding on metals had a median error of 47% (0.09 eV; always guessing the measured median gives 34%), too strong in 6 of 14, with the right sign in 10 of 11 changes over 0.1 eV. Lone atoms' binding, nearly all on metals, had a median error of 26% (0.53 eV; always guessing the measured median gives 15%), too strong in 21 of 26, with the right sign in 48 of 62 changes over 0.1 eV. Whether the flat cluster of six is the lower gave the observed wetting in 50 of 59 pairs, and wrongly said 'wets' in 9 and 'does not wet' in 0, while guessing that metals alone are wetted gets 50. No nitride, silica or passivated face was among these. A search of twice the effort from another seed, on 25 random pairs of this sort, ended over 0.1 eV lower for 8 of 129 structures and as much higher for 1 (by at most 1.2 eV, or 11% of that one's binding against free atoms). It found 6 forms that the first hadn't, and missed 3. With a denser mesh (and a metal one layer thicker) or a wider sheet, the binding per atom of 12 clusters of four against free atoms moved by at most 0.09 eV (2%). Heaped less flat moved by at most 0.11 eV (10% of its mean size), but for one case whose new search missed the lowest heap, by 2.0 eV.", "doubts": ["Some of these results are doubtful; see the notes after them."], "energies_eV": {"heaped less flat, for the whole cluster (positive if flat is lower)": {"r²SCAN+rVV10": 1.8, "RPBE": 1.81, "PBEsol": 2.21}, "binding per atom, against lone adatoms": {"r²SCAN+rVV10": 1.09, "RPBE": 1.13, "PBEsol": 1.27}, "binding of the last atom, against a lone adatom": {"r²SCAN+rVV10": 2.04, "RPBE": 2.11, "PBEsol": 2.38}, "energy per atom over the bulk metal": {"r²SCAN+rVV10": 1.28, "RPBE": 1.09, "PBEsol": 1.24}, "binding per atom, against free atoms": {"r²SCAN+rVV10": 5.39, "RPBE": 4.89, "PBEsol": 6.53}, "binding against two clusters, of 4 and 2 atoms": {"r²SCAN+rVV10": 1.92, "PBEsol": 2.16}, "binding against two clusters, of 3 and 3 atoms": {"r²SCAN+rVV10": 3.71, "RPBE": 3.67, "PBEsol": 4.28}}, "agreement_on_the_sign": {"heaped less flat, for the whole cluster (positive if flat is lower)": "all 3 methods agree", "binding per atom, against lone adatoms": "all 3 methods agree"}, "structures_in_r²SCAN+rVV10": {"surface_cell_ang": [[11.02, 0.0], [0.0, 11.02]], "flat": {"shape": "planar", "raised_atoms": 0, "distances_between_neighbours_ang": [2.38, 2.38, 2.4, 2.47, 2.47, 2.48, 2.48], "each_atom's_nearest_in_the_slab_ang": ["C 1.96", "C 1.96", "C 1.90", "C 1.96", "C 1.96", "C 1.90"], "heights_over_the_clean_slab's_highest_atom_but_H_ang": [1.97, 1.97, 1.76, 1.97, 1.97, 1.76], "largest_move_of_a_slab_atom_but_H_ang": 0.14, "bader_charge_e": -0.16, "atoms'_Hirshfeld_moments_muB": [0.8, 0.9, -0.3, 0.9, 0.8, -0.3], "moment_of_the_cell_muB": 3.5, "work_function_eV": 4.24, "binding_within_the_cluster_lifted_off_and_frozen_eV": 16.05, "binding_of_that_frozen_cluster_to_the_slab_eV": 16.27, "distance_to_its_periodic_image_ang": 5.6, "atoms_from_its_middle_ang": ["Ru 2.71 -0.38 0.07", "Ru 1.39 -2.35 0.07", "Ru 0.67 1.00 -0.14", "Ru -1.39 2.35 0.07", "Ru -2.71 0.38 0.07", "Ru -0.67 -1.00 -0.14"], "nearest_slab_atoms_ang": ["C -0.86 -1.29 -2.00", "C 0.86 1.29 -2.00", "C -1.69 2.98 -1.76", "C 1.69 -2.98 -1.76", "C -3.41 0.41 -1.77", "C 3.41 -0.41 -1.77", "Ti -1.27 0.85 -2.06", "Ti 1.27 -0.85 -2.06", "Ti 0.47 3.46 -2.00", "Ti -0.47 -3.46 -2.00", "Ti 3.02 1.78 -2.00", "Ti -3.02 -1.78 -2.00", "Ti -3.87 2.59 -1.98", "Ti 3.87 -2.59 -1.98"]}, "heaped": {"shape": "three-dimensional", "raised_atoms": 1, "distances_between_neighbours_ang": [2.4, 2.44, 2.48, 2.51, 2.51, 2.53, 2.54, 2.56, 2.7], "each_atom's_nearest_in_the_slab_ang": ["C 1.97", "C 1.97", "C 1.95", "Ti 3.72", "C 1.96", "C 1.92"], "heights_over_the_clean_slab's_highest_atom_but_H_ang": [1.92, 1.91, 1.84, 3.59, 1.89, 1.89], "largest_move_of_a_slab_atom_but_H_ang": 0.1, "bader_charge_e": -0.23, "atoms'_Hirshfeld_moments_muB": [1.6, 1.3, 0.4, 1.8, 1.4, -1.1], "moment_of_the_cell_muB": 6.1, "work_function_eV": 4.14, "binding_within_the_cluster_lifted_off_and_frozen_eV": 16.37, "binding_of_that_frozen_cluster_to_the_slab_eV": 14.14, "distance_to_its_periodic_image_ang": 5.3, "atoms_from_its_middle_ang": ["Ru 0.17 -2.47 -0.25", "Ru -1.94 -1.02 -0.27", "Ru -0.35 1.16 -0.34", "Ru -0.22 -0.59 1.42", "Ru 1.62 -0.39 -0.28", "Ru 0.71 3.31 -0.28"], "nearest_slab_atoms_ang": ["C 1.09 3.88 -2.08", "C -0.64 1.33 -2.25", "C 1.98 -0.37 -2.20", "C -2.34 -1.22 -2.18", "C 0.25 -2.95 -2.16", "Ti 1.60 1.76 -2.26", "Ti -0.20 -0.79 -2.30", "Ti -1.11 3.48 -2.24", "Ti -2.80 0.94 -2.27", "Ti 2.43 -2.54 -2.26", "Ti -1.94 -3.40 -2.26", "Ti 4.11 0.06 -2.29", "Ti -4.46 -1.66 -2.28", "Ti 0.66 -5.03 -2.27", "Ti 3.27 4.30 -2.28"]}}, "lone_adatom": {"binding_against_the_free_atom_eV": {"r²SCAN+rVV10": 4.3, "RPBE": 3.76, "PBEsol": 5.26}, "in_r²SCAN+rVV10": {"each_atom's_nearest_in_the_slab_ang": ["C 2.00, C 2.00"], "heights_over_the_clean_slab's_highest_atom_but_H_ang": [1.58], "largest_move_of_a_slab_atom_but_H_ang": 0.24, "bader_charge_e": 0.16, "atoms'_Hirshfeld_moments_muB": [1.3], "moment_of_the_cell_muB": 1.8, "work_function_eV": 4.06}}, "free_atom's_unpaired_electrons": {"r²SCAN+rVV10": 4.0, "RPBE": 4.0, "PBEsol": 4.0}, "bulk_metal_cohesive_energy_eV": {"r²SCAN+rVV10": 6.67, "RPBE": 5.98, "PBEsol": 7.77}, "clean_slab_in_r²SCAN+rVV10": {"work_function_eV": 4.5}, "other_runs": "Those of the lone adatom, the clean slab and the other references are in this pair's record of two atoms, and each smaller cluster's in its own.", "notes_on_the_results": {"doubts": ["With 3 Ru a reacted structure lies lower in r²SCAN+rVV10, so the intact ones that the energies use are only metastable."]}, "run_times": ["relaxations with a learned potential, and not DFT, 5 runs (110 atoms): 1 to 23 s each on one shared H100.", "search for a cluster's structures on the learned potential PET-MAD-S v1.6.0 (110 atoms): 1,086 s on 8 vCPUs (AMD EPYC).", "search for a cluster's structures on the learned potential PET-OMat-S v1.0.0 (110 atoms): 538 s on 8 vCPUs (AMD EPYC).", "r²SCAN+rVV10 points of a first look at a cluster, in the DFT code, 9 runs (110 atoms): 107 to 792 s each on 16 vCPUs (AMD EPYC, Intel Xeon).", "r²SCAN+rVV10 points of a first look at a cluster (first steps chosen on PET-MAD-S v1.6.0, corrected to them), in the DFT code, 8 runs (110 atoms): 125 to 618 s each on 16 vCPUs (AMD EPYC, Intel Xeon).", "r²SCAN+rVV10 points of a first look at a cluster (first steps chosen on PET-OMat-S v1.0.0, corrected to them), in the DFT code, 6 runs (110 atoms): 110 to 441 s each on 16 vCPUs (AMD EPYC, Intel Xeon).", "r²SCAN+rVV10 points that relax a cluster (first steps chosen on PET-OMat-S v1.0.0, corrected to them), in the DFT code (110 atoms): 535 s on 16 vCPUs (AMD EPYC).", "r²SCAN+rVV10 points that relax a cluster, with the search for lower states (first steps chosen on PET-MAD-S v1.6.0, corrected to them), in the DFT code (110 atoms): 752 s on 32 vCPUs (AMD EPYC).", "r²SCAN+rVV10 points that relax a cluster, with the search for lower states, in the DFT code (110 atoms): 846 s on 32 vCPUs (AMD EPYC).", "RPBE points that relax a cluster, with the search for lower states (first steps chosen on PET-MAD-S v1.6.0, corrected to them), in the DFT code (110 atoms): 891 s on 32 vCPUs (AMD EPYC).", "PBEsol points that relax a cluster, with the search for lower states (first steps chosen on PET-MAD-S v1.6.0, corrected to them), in the DFT code (110 atoms): 980 s on 32 vCPUs (Intel Xeon).", "r²SCAN+rVV10 single points of a cluster lifted off its slab, with the search for lower states, in the DFT code, 2 runs (6 atoms): 1,610 to 1,693 s each on 8 vCPUs (Intel Xeon).", "RPBE points that relax a cluster, with the search for lower states, in the DFT code (110 atoms): 906 s on 32 vCPUs (AMD EPYC).", "PBEsol points that relax a cluster, with the search for lower states, in the DFT code (110 atoms): 543 s on 32 vCPUs (Intel Xeon)."]}